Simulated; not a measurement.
{"material": "Fd-3m LaPt₂(110) on Pa-3 MgTe₂(110)", "family": "metals on semiconductors and insulators", "design": {"substrate": "MgTe2", "film": "LaPt2", "fit": 1}, "method": "One abrupt interface between two stoichiometric slabs in vacuum, at 0 K, with the film strained to the substrate. Indices are on the axes of each space group's standard setting. Each crystal was relaxed beforehand in r²SCAN+rVV10 in VASP. The learned potential PET-MAD ranked its faces and endings, and with D3 chose the arrangement, and but for magnetic metals and some other magnets set the film's thinning and inner displacements and each slab's far face, which DFT holds as they are. r²SCAN+rVV10 in our DFT code (PAW, 480 eV, dipole correction) relaxed up to 6 Å on each side of the interface, and the same atoms of each slab alone, for up to three pairs of endings. The values are those of the pair with the highest work of separation less the cost of its two cuts, which is the potential's less what the bare slabs gain in DFT. Band edges are those of the unstrained bulk crystals in HSE06, plus any spin–orbit shift from r²SCAN in VASP, lined up by the atoms' potentials in each slab's middle, and followed to the interface along any field there.", "check_against_measurements": {"summary": "The barriers were compared with published measurements on 249 pairs, whatever face was measured and with a pair's two barriers related by its measured gap, and were 0.45 eV off for electrons and 0.53 for holes (root mean square), with the largest misses on wide gaps. Their differences between two substrates under one metal beat predicting none, though for electrons only narrowly without the gaps of over 5 eV, but those between two metals on one substrate didn't: they were 0.44 eV off against 0.38, though 70% of those measured at 0.2 eV or more had the right sign. The works were compared with those of 62 pairs, mostly from liquid drops on ceramics or glass and then raised by 28% (the median by which the solid metals' calculated surface energies exceed their liquids' measured surface tensions), and were 0.76 J/m² too high on average, most of all on nitrides, SiC and diamond, and their differences were worse than predicting none (1.04 against 0.54 J/m²). The dipole is unchecked. Where two metals' barriers were calculated to differ by 0.65 eV or more, the measured difference was typically a third of that, so a ranking of metals is the calculation's, and may not hold in real contacts. The 25 electron barriers that were calculated at 0.6 eV or less, with 1.5 eV or more for holes, were 0.5 eV too low on average. About a fifth of the library was added after this comparison: most of its magnets, ordered alloys and semimetals, every crystal of over 24 atoms, and those with Pr, Nd or a noble gas. Eleven electron barriers with those metals, seven of them Cr's, were then 0.77 eV off, or 0.43 without Cr on BN, which was 2.2 eV too low. Three more were stopped unfinished.", "properties": {"electron barrier": {"bar": "missed, with an error in a change of substrate of 0.63 eV, against a bar of 0.40 and 1.31 for predicting no change", "least_change_taken_as_resolved": "0.65 eV"}, "hole barrier": {"bar": "missed, with an error in a change of substrate of 0.80 eV, against a bar of 0.40 and 1.71 for predicting no change", "least_change_taken_as_resolved": "0.8 eV"}}, "failed": {"a barrier's change between two metals on one substrate": "an error of 0.44 eV, against a bar of 0.40 and 0.38 for predicting no change", "work of separation": "an error in a change of 1.04 J/m², against a bar of 0.45 and 0.54 for predicting no change"}}, "known_limit": "Against measurements of liquid metals on crystals with a gap, this method's works of separation did worse than predicting no change. They are those of ideal, clean faces, and can be many times the measured ones, above all on diamond, SiC and nitrides.", "warnings": ["Nothing tests how far the two crystals would react in time, or whether this interface could be grown. Other faces, endings or oxygen contents can give very different values."], "caution": "Some of these results are doubtful; see the notes after them.", "substrate": {"formula": "MgTe2", "space_group": "Pa-3", "lattice_lengths_A": [7.043, 7.043, 7.043], "face": "(110)", "cells_in_the_ending": 1, "outer_planes_before_relaxing": "Te, Mg₂Te₂ at 1.1 Å, Te₂ at 2.4 Å (the cut goes through a plane of Te₂, and leaves it partly filled, with Te)", "on_the_relaxed_bare_face": "each element's outermost atom lies at a depth of 0.0 Å for Te and 1.5 Å for Mg", "hse06_gap_eV": 1.74, "r2scan_rvv10_gap_without_spin_orbit_coupling_eV": 1.33, "spin_orbit_coupling_included": true, "bare_ionisation_energy_eV": 5.43, "bare_electron_affinity_eV": 3.69}, "film": {"formula": "LaPt2", "space_group": "Fd-3m", "lattice_lengths_A": [7.801, 7.801, 7.801], "face": "(110)", "cells_in_the_ending": 1, "outer_planes_before_relaxing": "Pt, La₂Pt₂ at 1.4 Å, Pt₂ at 2.8 Å (the cut goes through a plane of Pt₂, and leaves it partly filled, with Pt)", "on_the_relaxed_bare_face": "each element's outermost atom lies at a depth of 0.0 Å for La and 0.1 Å for Pt", "note": "The lattice lengths are the unstrained crystal's, and the bare levels the strained film's.", "bare_work_function_eV": 3.04}, "fit": "3 cells of LaPt₂(110) on 2 of MgTe₂(110), with [1-1-2] along [1-10], in 140.3 Å² and 198 atoms; the film is strained by +4.2% and +4.2% in the plane and −3.1% along its normal", "values": {"electron_barrier_eV": 0.66, "hole_barrier_eV": 1.08, "work_of_separation_J_per_m2": 2.13, "shortest_distance_across_A": 2.61, "interface_dipole_eV": -1.31}, "standard_errors": {}, "definitions": {"electron_barrier_eV": "The substrate's conduction edge less the Fermi level.", "hole_barrier_eV": "The Fermi level less the substrate's valence edge.", "work_of_separation_J_per_m2": "The energy to part the interface into two relaxed slabs, with the film still strained.", "shortest_distance_across_A": "The shortest distance between an atom of the substrate and one of the film.", "interface_dipole_eV": "How far joining raises the film's levels against the substrate's, from where a common vacuum level puts them."}, "search": ["the learned potential PET-MAD, with D3's dispersion, relaxed 64 placings of 3 pairs of endings, and has a work of separation of 2.12 J/m² for this one", "MgTe₂ ends, before relaxing and in one cell of its face, in Te, Mg₂Te₂ at 1.1 Å, Te₂ at 2.4 Å (the cut goes through a plane of Te₂, and leaves it partly filled, with Te)", "LaPt₂ ends, before relaxing and in one cell of its face, in Pt, La₂Pt₂ at 1.4 Å, Pt₂ at 2.8 Å (the cut goes through a plane of Pt₂, and leaves it partly filled, with Pt)"], "other_endings": ["in the same DFT with LaPt₂ ending in La₂Pt₂, Pt₂ at 1.4 Å, La₂Pt₂ at 2.8 Å, which ranks 0.46 J/m² behind: electron barrier 0.97 eV, hole barrier 0.77 eV, dipole −1.71 eV and work of separation 1.72 J/m², with a bare work function of 2.95 eV for LaPt₂ and Pt–Te nearest across (its joined cell's furthest atom, of Te, moved 2.48 Å; less sure, for a rearranged joined cell and the start of a reaction or of mixing)", "in the same DFT with LaPt₂ ending in Pt₂, La₂Pt₂ at 1.4 Å, Pt₂ at 2.8 Å, which ranks 0.54 J/m² behind: electron barrier 0.74 eV, hole barrier 1.00 eV, dipole −0.75 eV and work of separation 1.63 J/m², with a bare work function of 3.67 eV for LaPt₂ and Pt–Te nearest across (its joined cell's furthest atom, of Te, moved 2.11 Å; less sure, for a rearranged joined cell, a rearranged bare slab and the start of a reaction or of mixing)"], "bonding": "shortest distance across 2.61 Å (Pt–Te, the film's atom first); contacts within 1.17 times their covalent radii and 0.7 Å of both atoms' shortest: Pt–Te 8.6 per nm² at 2.61–2.93 Å, Pt–Mg 2.9 per nm² at 2.69–3.21 Å, La–Te 12.1 per nm² at 3.04–3.43 Å, La–Mg 0.7 per nm² at 3.83 Å", "structure": {"cell_A": [[0.0, 9.96, 0.0], [-14.086, 0.0, 0.0], [0.0, 0.0, 50.4]], "symbols": "Te Mg Mg Te Te Te Te Mg Mg Te Te Te Te Mg Mg Te Te Te Te Mg Mg Te Te Te Te Mg Mg Te Te Te Te Mg Mg Te Te Te Te Mg Mg Te Te Te Te Mg Mg Te Te Te Te Mg Mg Te Te Te Te Mg Mg Te Te Te Te Mg Mg Te Te Te Te Mg Mg Te Te Te Te Mg Mg Te Te Te Te Mg Mg Te Te Te Te Mg Mg Te Te Te Te Mg Mg Te Te Te Te Mg Mg Te Te Te Te Mg Mg Te Te Te Pt La La Pt Pt Pt Pt La La Pt Pt Pt Pt La La Pt Pt Pt Pt La La Pt Pt Pt Pt La La Pt Pt Pt Pt La La Pt Pt Pt Pt La La Pt Pt Pt Pt La La Pt Pt Pt Pt La La Pt Pt Pt Pt La La Pt Pt Pt Pt La La Pt Pt Pt Pt La La Pt Pt Pt Pt La La Pt Pt Pt Pt La La Pt Pt Pt Pt La La Pt Pt Pt", "substrate_atoms": 108, "positions_from_the_learned_potential_A": [[-2.36, 4.92, 7.25], [-7.15, 0.11, 8.88], [-7.06, 5.01, 8.79], [-4.45, 1.09, 8.4], [-2.68, 8.89, 8.32], [-4.19, 5.05, 9.35], [-0.87, 2.6, 9.88], [-3.47, 7.52, 10.82], [-3.66, 2.48, 10.87], [-0.81, 6.39, 11.08], [-6.17, 8.56, 11.0], [-6.27, 2.49, 12.13], [-2.75, 0.02, 12.28], [-7.04, 4.98, 13.43], [-7.04, 0.0, 13.43], [-4.32, 6.11, 13.43], [-2.72, 3.85, 13.43], [-4.32, 0.0, 14.56], [-0.8, 7.47, 14.79], [-3.52, 2.49, 15.92], [-3.52, 7.47, 15.92], [-0.8, 1.36, 15.92], [-6.25, 3.62, 15.92], [-6.25, 7.47, 17.05], [-2.72, 4.98, 17.28], [-7.04, 0.0, 18.41], [-7.04, 4.98, 18.41], [-4.32, 1.13, 18.41], [-2.72, 8.83, 18.41], [-4.32, 4.98, 19.54], [-0.8, 2.49, 19.77], [-3.52, 7.47, 20.9], [-3.52, 2.49, 20.9], [-0.8, 6.34, 20.9], [-6.25, 8.6, 20.9], [-6.25, 2.49, 22.03], [-2.72, 0.0, 22.26], [-7.04, 4.98, 23.39], [-7.04, 0.0, 23.39], [-4.32, 6.11, 23.39], [-2.72, 3.85, 23.39], [-4.3, 9.91, 24.53], [-0.57, 7.53, 24.87], [-3.47, 2.42, 25.78], [-3.31, 7.48, 25.67], [-0.77, 1.47, 25.85], [-6.15, 3.42, 25.62], [-6.04, 7.33, 26.97], [-3.02, 4.95, 26.89], [-6.39, 9.82, 28.29], [-6.72, 4.53, 28.06], [-4.48, 1.9, 28.58], [-2.32, 8.44, 28.53], [-5.74, 5.71, 30.4], [-9.41, 4.92, 7.25], [-0.1, 0.11, 8.88], [-0.02, 5.01, 8.79], [-11.49, 1.09, 8.4], [-9.72, 8.89, 8.32], [-11.23, 5.05, 9.35], [-7.92, 2.6, 9.88], [-10.51, 7.52, 10.82], [-10.71, 2.48, 10.87], [-7.85, 6.39, 11.08], [-13.21, 8.56, 11.0], [-13.31, 2.49, 12.13], [-9.79, 0.02, 12.28], [0.0, 4.98, 13.43], [0.0, 0.0, 13.43], [-11.36, 6.11, 13.43], [-9.77, 3.85, 13.43], [-11.36, 0.0, 14.56], [-7.84, 7.47, 14.79], [-10.56, 2.49, 15.92], [-10.56, 7.47, 15.92], [-7.84, 1.36, 15.92], [-13.29, 3.62, 15.92], [-13.29, 7.47, 17.05], [-9.77, 4.98, 17.28], [0.0, 0.0, 18.41], [0.0, 4.98, 18.41], [-11.36, 1.13, 18.41], [-9.77, 8.83, 18.41], [-11.36, 4.98, 19.54], [-7.84, 2.49, 19.77], [-10.56, 7.47, 20.9], [-10.56, 2.49, 20.9], [-7.84, 6.34, 20.9], [-13.29, 8.6, 20.9], [-13.29, 2.49, 22.03], [-9.77, 0.0, 22.26], [0.0, 4.98, 23.39], [0.0, 0.0, 23.39], [-11.36, 6.11, 23.39], [-9.77, 3.85, 23.39], [-11.31, 0.06, 24.59], [-7.86, 7.47, 24.88], [-10.36, 2.49, 25.92], [-10.48, 7.67, 26.07], [-7.74, 1.21, 25.97], [-13.22, 3.73, 25.92], [-12.17, 7.28, 28.48], [-9.43, 4.76, 27.63], [-13.92, 9.82, 27.94], [-0.54, 6.16, 27.22], [-11.41, 1.06, 28.25], [-8.72, 8.82, 29.58], [-0.61, 2.16, 30.08], [-3.92, 0.76, 43.15], [-2.46, 2.84, 42.05], [-1.54, 9.12, 42.15], [-4.34, 7.58, 41.52], [-6.72, 9.28, 41.53], [-13.87, 1.61, 40.85], [-4.3, 0.21, 40.62], [-2.59, 7.62, 39.17], [-6.1, 7.63, 39.18], [-4.34, 2.64, 39.31], [-1.99, 0.97, 39.31], [-4.35, 0.14, 37.98], [-13.74, 1.8, 37.98], [-2.62, 2.59, 36.65], [-1.39, 9.3, 36.65], [-4.35, 7.61, 36.65], [-6.69, 9.26, 36.65], [-13.72, 1.85, 35.3], [-4.39, 0.12, 35.36], [-2.65, 7.56, 34.27], [-6.25, 7.37, 33.69], [-4.42, 2.55, 34.03], [-2.03, 0.9, 34.1], [-4.43, 0.16, 32.73], [-13.71, 1.79, 32.6], [-2.73, 4.54, 29.87], [-1.58, 9.43, 31.48], [-4.27, 7.64, 31.65], [-6.65, 9.43, 31.37], [-4.26, 9.68, 30.03], [-8.62, 4.08, 43.15], [-7.15, 6.16, 42.05], [-6.24, 2.48, 42.15], [-9.03, 0.94, 41.52], [-11.42, 2.64, 41.53], [-4.48, 4.93, 40.85], [-8.99, 3.53, 40.62], [-7.28, 0.98, 39.17], [-10.8, 0.99, 39.18], [-9.04, 5.96, 39.31], [-6.68, 4.29, 39.31], [-9.04, 3.46, 37.98], [-4.35, 5.12, 37.98], [-7.31, 5.91, 36.65], [-6.09, 2.66, 36.65], [-9.05, 0.97, 36.65], [-11.39, 2.62, 36.65], [-4.32, 5.04, 35.33], [-9.08, 3.51, 35.33], [-7.31, 0.85, 34.07], [-10.87, 1.14, 34.05], [-9.04, 5.97, 34.0], [-6.69, 4.22, 34.07], [-8.9, 3.45, 32.66], [-4.38, 5.0, 32.66], [-8.89, 5.91, 30.99], [-6.07, 2.53, 31.3], [-9.0, 1.04, 31.52], [-11.32, 2.62, 31.59], [-9.16, 3.35, 29.92], [-13.31, 7.4, 43.15], [-11.85, 9.48, 42.05], [-10.93, 5.8, 42.15], [-13.73, 4.26, 41.52], [-2.03, 5.96, 41.53], [-9.17, 8.25, 40.85], [-13.69, 6.85, 40.62], [-11.98, 4.3, 39.17], [-1.41, 4.31, 39.18], [-13.73, 9.28, 39.31], [-11.38, 7.61, 39.31], [-13.74, 6.78, 37.98], [-9.04, 8.44, 37.98], [-12.01, 9.23, 36.65], [-10.78, 5.98, 36.65], [-13.75, 4.29, 36.65], [-2.0, 5.94, 36.65], [-9.03, 8.41, 35.33], [-13.64, 6.81, 35.29], [-11.9, 4.65, 33.67], [-1.53, 3.99, 33.79], [-13.7, 9.32, 34.0], [-11.33, 7.75, 33.93], [-13.57, 7.04, 32.51], [-9.01, 8.51, 32.66], [-11.67, 9.27, 31.07], [-12.19, 4.04, 29.13], [-13.88, 4.52, 31.48], [-1.97, 6.22, 31.94], [-0.48, 6.81, 29.78]], "relaxed_positions_A": [[-2.36, 4.92, 7.25], [-7.15, 0.11, 8.88], [-7.06, 5.01, 8.79], [-4.45, 1.09, 8.4], [-2.68, 8.89, 8.32], [-4.19, 5.05, 9.35], [-0.87, 2.6, 9.88], [-3.47, 7.52, 10.82], [-3.66, 2.48, 10.87], [-0.81, 6.39, 11.08], [-6.17, 8.56, 11.0], [-6.27, 2.49, 12.13], [-2.75, 0.02, 12.28], [-7.04, 4.98, 13.43], [-7.04, 0.0, 13.43], [-4.32, 6.11, 13.43], [-2.72, 3.85, 13.43], [-4.32, 0.0, 14.56], [-0.8, 7.47, 14.79], [-3.52, 2.49, 15.92], [-3.52, 7.47, 15.92], [-0.8, 1.36, 15.92], [-6.25, 3.62, 15.92], [-6.25, 7.47, 17.05], [-2.72, 4.98, 17.28], [-7.04, 0.0, 18.41], [-7.04, 4.98, 18.41], [-4.32, 1.13, 18.41], [-2.72, 8.83, 18.41], [-4.32, 4.98, 19.54], [-0.8, 2.49, 19.77], [-3.52, 7.47, 20.9], [-3.52, 2.49, 20.9], [-0.8, 6.34, 20.9], [-6.25, 8.6, 20.9], [-6.25, 2.49, 22.03], [-2.72, 0.0, 22.26], [-7.04, 4.98, 23.39], [-7.04, 0.0, 23.39], [-4.32, 6.11, 23.39], [-2.72, 3.85, 23.39], [-4.28, 9.91, 24.53], [-0.54, 7.53, 24.88], [-3.42, 2.44, 25.82], [-3.29, 7.48, 25.71], [-0.76, 1.42, 25.9], [-6.12, 3.41, 25.55], [-6.06, 7.43, 26.96], [-2.95, 4.97, 26.99], [-6.53, 9.84, 28.39], [-6.39, 4.7, 27.96], [-4.55, 2.01, 28.6], [-2.5, 8.47, 28.53], [-5.89, 5.74, 30.49], [-9.41, 4.92, 7.25], [-0.1, 0.11, 8.88], [-0.02, 5.01, 8.79], [-11.49, 1.09, 8.4], [-9.72, 8.89, 8.32], [-11.23, 5.05, 9.35], [-7.92, 2.6, 9.88], [-10.51, 7.52, 10.82], [-10.71, 2.48, 10.87], [-7.85, 6.39, 11.08], [-13.21, 8.56, 11.0], [-13.31, 2.49, 12.13], [-9.79, 0.02, 12.28], [0.0, 4.98, 13.43], [0.0, 0.0, 13.43], [-11.36, 6.11, 13.43], [-9.77, 3.85, 13.43], [-11.36, 0.0, 14.56], [-7.84, 7.47, 14.79], [-10.56, 2.49, 15.92], [-10.56, 7.47, 15.92], [-7.84, 1.36, 15.92], [-13.29, 3.62, 15.92], [-13.29, 7.47, 17.05], [-9.77, 4.98, 17.28], [0.0, 0.0, 18.41], [0.0, 4.98, 18.41], [-11.36, 1.13, 18.41], [-9.77, 8.83, 18.41], [-11.36, 4.98, 19.54], [-7.84, 2.49, 19.77], [-10.56, 7.47, 20.9], [-10.56, 2.49, 20.9], [-7.84, 6.34, 20.9], [-13.29, 8.6, 20.9], [-13.29, 2.49, 22.03], [-9.77, 0.0, 22.26], [0.0, 4.98, 23.39], [0.0, 0.0, 23.39], [-11.36, 6.11, 23.39], [-9.77, 3.85, 23.39], [-11.32, 0.05, 24.56], [-7.92, 7.43, 24.9], [-10.4, 2.45, 25.94], [-10.69, 7.52, 25.88], [-7.73, 1.21, 25.96], [-13.23, 3.7, 25.96], [-11.94, 6.9, 28.54], [-9.21, 4.5, 27.74], [-14.07, 9.74, 28.13], [-0.46, 6.26, 27.34], [-11.43, 0.74, 28.14], [-8.74, 8.91, 29.91], [-0.63, 2.19, 30.1], [-3.91, 0.79, 43.18], [-2.44, 2.87, 42.08], [-1.53, 9.15, 42.18], [-4.32, 7.61, 41.55], [-6.71, 9.31, 41.55], [-13.85, 1.64, 40.88], [-4.28, 0.24, 40.65], [-2.57, 7.65, 39.2], [-6.09, 7.66, 39.21], [-4.33, 2.67, 39.34], [-1.97, 1.0, 39.34], [-4.33, 0.17, 38.01], [-13.72, 1.83, 38.01], [-2.6, 2.62, 36.67], [-1.38, 9.33, 36.68], [-4.34, 7.64, 36.68], [-6.68, 9.29, 36.68], [-13.65, 1.89, 35.3], [-4.34, 0.17, 35.39], [-2.63, 7.6, 34.21], [-6.25, 7.34, 33.75], [-4.38, 2.62, 34.07], [-2.01, 1.01, 34.16], [-4.38, 0.25, 32.77], [-13.74, 1.8, 32.63], [-2.85, 4.5, 29.99], [-1.71, 9.56, 31.51], [-4.31, 7.71, 31.68], [-6.65, 9.42, 31.57], [-4.42, 9.81, 30.06], [-8.6, 4.11, 43.18], [-7.14, 6.19, 42.08], [-6.22, 2.51, 42.18], [-9.02, 0.97, 41.55], [-11.4, 2.67, 41.55], [-4.46, 4.96, 40.88], [-8.98, 3.56, 40.65], [-7.27, 1.01, 39.2], [-10.78, 1.02, 39.21], [-9.02, 5.99, 39.34], [-6.67, 4.32, 39.34], [-9.03, 3.49, 38.01], [-4.33, 5.15, 38.01], [-7.3, 5.94, 36.67], [-6.07, 2.69, 36.68], [-9.04, 1.0, 36.68], [-11.38, 2.65, 36.68], [-4.29, 5.12, 35.35], [-9.06, 3.51, 35.37], [-7.28, 0.87, 34.12], [-10.87, 1.05, 34.1], [-9.07, 5.97, 34.04], [-6.69, 4.25, 34.13], [-8.93, 3.48, 32.73], [-4.35, 5.04, 32.68], [-9.11, 5.85, 30.98], [-6.15, 2.55, 31.35], [-9.03, 1.04, 31.65], [-11.33, 2.63, 31.69], [-9.17, 3.16, 30.02], [-13.3, 7.43, 43.18], [-11.83, 9.51, 42.08], [-10.92, 5.83, 42.18], [-13.71, 4.29, 41.55], [-2.01, 5.99, 41.55], [-9.16, 8.28, 40.88], [-13.67, 6.88, 40.65], [-11.96, 4.33, 39.2], [-1.39, 4.34, 39.21], [-13.72, 9.31, 39.34], [-11.36, 7.65, 39.34], [-13.73, 6.81, 38.01], [-9.03, 8.47, 38.01], [-11.99, 9.26, 36.67], [-10.77, 6.01, 36.68], [-13.73, 4.32, 36.68], [-1.98, 5.97, 36.68], [-9.01, 8.46, 35.35], [-13.71, 6.8, 35.29], [-11.93, 4.61, 33.83], [-1.54, 4.08, 33.79], [-13.72, 9.35, 34.04], [-11.37, 7.75, 34.02], [-13.56, 7.06, 32.54], [-9.07, 8.45, 32.7], [-11.87, 9.17, 31.11], [-12.08, 3.7, 29.14], [-13.8, 4.56, 31.55], [-1.94, 6.32, 31.76], [-0.22, 7.41, 29.87]], "largest_force_eV_per_A": 0.047}, "notes_on_the_results": {"warnings": ["MgTe₂'s bare levels, and so the dipole, are those of its partly filled plane, and may be far from a real surface's. So may the line-up, where the crystals hardly bond.", "The joined cell has rearranged, moving an atom of Te in MgTe₂ by 4.4 Å and an atom of La in LaPt₂ by 3.4 Å, and another search could end elsewhere.", "The crystals have begun to react or mix, and the values include that. These atoms have lost at least half of their shortest bonds to their own crystal, and are bonded to the other: 2 Te of MgTe₂ (from Te to Pt), 2 Te of MgTe₂ (from Mg to Pt) and 1 La of LaPt₂ (from Pt to Te).", "Alone, the slab of LaPt₂ has rearranged, moving an atom of La by 2.9 Å. Its bare levels are that slab's, and the work is measured against it."]}, "run_times": ["structure search with the learned potential PET-MAD and D3 (198 atoms): 711 s on 16 vCPUs (AMD EPYC).", "r²SCAN+rVV10 potentials and edges of a bulk crystal in our DFT code (12 atoms): 6 s on 16 vCPUs (AMD EPYC).", "HSE06 band edges of a bulk crystal in our DFT code (12 atoms): 18 s on 16 vCPUs (AMD EPYC).", "r²SCAN+rVV10 relaxation of a slab in our DFT code, 7 runs (90 to 198 atoms): 153 to 2,950 s each on 16 vCPUs (Intel Xeon).", "r²SCAN+rVV10 single point of a slab in our DFT code, 3 runs (198 atoms): 331 to 553 s each on 60 vCPUs (AMD EPYC, Intel Xeon).", "r²SCAN+rVV10 single point of a slab in our DFT code, 4 runs (90 to 108 atoms): 117 to 204 s each on 16 vCPUs (Intel Xeon).", "r²SCAN+rVV10 single point of a slab in our DFT code, with no result as it stopped with an error, 6 runs: 583 to 1,136 s each on 16 vCPUs (AMD EPYC, Intel Xeon)."]}